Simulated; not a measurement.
{"series": "Ordered monolayers: R = octadecyl; bare monoclinic ZrO₂(001); 3.73 molecules per nm²", "what_changes": "the head", "about": "These values are gathered from the members' own records, and the series may have further members that aren't given here. A pair of members is compared in the methods that have both. The methods disagree on it if two put it in opposite orders, each by more than any stated margin, and it's otherwise too close to tell if one is within that margin. Signs are counted likewise. A percentage is null where the mean size is within the margin. Agreement between methods doesn't show that they're right.", "quantities": [{"quantity": "the energy of the equation, per molecule, in eV", "methods_and_checks": ["Plane-wave PAW DFT in VASP 6.6.1, at 0 K with no vibrations. rev-vdW-DF2 relaxed the structures, and r²SCAN+rVV10, optB88-vdW and BEEF-vdW are single points on those. These calculations missed our marks against measured monolayers, as their changes of work function are off by 69 to 87%, mostly too negative, and their energies are unchecked. A second, harder search of 55 random layers found a packing over 0.1 eV lower for 3 of them, by up to 0.3 eV (16%). It moved their changes of work function, which depend strongly on the packing, by about 0.14 eV (12%) on average, and by up to 1.6 eV."], "members": [{"member": "R–COOH → RCOO* + H*", "note": "One of the face's O has moved by 0.8 Å under the layer, and the values include that change of the face.", "rev-vdW-DF2": -3.66, "r²SCAN+rVV10": -3.91, "optB88-vdW": -4.42, "BEEF-vdW": -2.78}, {"member": "R–NH₂ → RNH₂*", "rev-vdW-DF2": -2.84, "r²SCAN+rVV10": -2.95, "optB88-vdW": -3.57, "BEEF-vdW": -2.3}, {"member": "R–OH → RO* + H*", "rev-vdW-DF2": -3.34, "r²SCAN+rVV10": -3.55, "optB88-vdW": -4.04, "BEEF-vdW": -2.52}, {"member": "R–PO(OH)₂ → RPO₃H* + H*", "note": "One of the face's O has moved by 0.8 Å under the layer, and the values include that change of the face.", "rev-vdW-DF2": -4.64, "r²SCAN+rVV10": -4.97, "optB88-vdW": -5.43, "BEEF-vdW": -3.65}, {"member": "R–SH → RS* + H*", "rev-vdW-DF2": -2.88, "r²SCAN+rVV10": -3.11, "optB88-vdW": -3.56, "BEEF-vdW": -2.03}, {"member": "R–SO₃H → RSO₃* + H*", "rev-vdW-DF2": -4.15, "r²SCAN+rVV10": -4.45, "optB88-vdW": -4.97, "BEEF-vdW": -3.25}], "agreement": {"margin": 0.1, "all methods": {"on_each_member's_sign": {"agree": 6, "disagree": 0}, "on_each_pair's_order": {"agree": 14, "disagree": 1}}, "r²SCAN+rVV10 against rev-vdW-DF2": {"on_each_member's_sign": {"agree": 6, "disagree": 0}, "on_each_pair's_order": {"agree": 14, "disagree": 0, "too_close_to_tell": 1}, "mean_difference": -0.238, "mean_absolute_difference_as_percent_of_the_mean_size": 6.6, "mean_absolute_difference_in_changes_between_members_as_percent_of_their_mean_size": 10.6}, "optB88-vdW against rev-vdW-DF2": {"on_each_member's_sign": {"agree": 6, "disagree": 0}, "on_each_pair's_order": {"agree": 14, "disagree": 0, "too_close_to_tell": 1}, "mean_difference": -0.747, "mean_absolute_difference_as_percent_of_the_mean_size": 20.8, "mean_absolute_difference_in_changes_between_members_as_percent_of_their_mean_size": 7.6}, "BEEF-vdW against rev-vdW-DF2": {"on_each_member's_sign": {"agree": 6, "disagree": 0}, "on_each_pair's_order": {"agree": 14, "disagree": 0, "too_close_to_tell": 1}, "mean_difference": 0.83, "mean_absolute_difference_as_percent_of_the_mean_size": 23.2, "mean_absolute_difference_in_changes_between_members_as_percent_of_their_mean_size": 19.2}}}, {"quantity": "the change of work function, in eV", "methods_and_checks": ["Plane-wave PAW DFT in VASP 6.6.1, at 0 K with no vibrations. rev-vdW-DF2 relaxed the structures, and r²SCAN+rVV10, optB88-vdW and BEEF-vdW are single points on those. These calculations missed our marks against measured monolayers, as their changes of work function are off by 69 to 87%, mostly too negative, and their energies are unchecked. A second, harder search of 55 random layers found a packing over 0.1 eV lower for 3 of them, by up to 0.3 eV (16%). It moved their changes of work function, which depend strongly on the packing, by about 0.14 eV (12%) on average, and by up to 1.6 eV."], "members": [{"member": "R–COOH → RCOO* + H*", "note": "One of the face's O has moved by 0.8 Å under the layer, and the values include that change of the face.", "rev-vdW-DF2": -1.87, "r²SCAN+rVV10": -1.93, "optB88-vdW": -1.88, "BEEF-vdW": -1.81}, {"member": "R–NH₂ → RNH₂*", "rev-vdW-DF2": -2.64, "r²SCAN+rVV10": -2.69, "optB88-vdW": -2.66, "BEEF-vdW": -2.65}, {"member": "R–OH → RO* + H*", "rev-vdW-DF2": -1.67, "r²SCAN+rVV10": -1.67, "optB88-vdW": -1.68, "BEEF-vdW": -1.63}, {"member": "R–PO(OH)₂ → RPO₃H* + H*", "note": "One of the face's O has moved by 0.8 Å under the layer, and the values include that change of the face.", "rev-vdW-DF2": -1.62, "r²SCAN+rVV10": -1.64, "optB88-vdW": -1.62, "BEEF-vdW": -1.57}, {"member": "R–SH → RS* + H*", "rev-vdW-DF2": -1.42, "r²SCAN+rVV10": -1.4, "optB88-vdW": -1.42, "BEEF-vdW": -1.35}, {"member": "R–SO₃H → RSO₃* + H*", "rev-vdW-DF2": -1.27, "r²SCAN+rVV10": -1.29, "optB88-vdW": -1.28, "BEEF-vdW": -1.2}], "agreement": {"margin": 0.3, "all methods": {"on_each_member's_sign": {"agree": 6, "disagree": 0}, "on_each_pair's_order": {"agree": 9, "disagree": 0, "too_close_to_tell": 6}}, "r²SCAN+rVV10 against rev-vdW-DF2": {"on_each_member's_sign": {"agree": 6, "disagree": 0}, "on_each_pair's_order": {"agree": 9, "disagree": 0, "too_close_to_tell": 6}, "mean_difference": -0.0217, "mean_absolute_difference_as_percent_of_the_mean_size": 1.6, "mean_absolute_difference_in_changes_between_members_as_percent_of_their_mean_size": 6.7}, "optB88-vdW against rev-vdW-DF2": {"on_each_member's_sign": {"agree": 6, "disagree": 0}, "on_each_pair's_order": {"agree": 9, "disagree": 0, "too_close_to_tell": 6}, "mean_difference": -0.00833, "mean_absolute_difference_as_percent_of_the_mean_size": 0.5, "mean_absolute_difference_in_changes_between_members_as_percent_of_their_mean_size": 1.6}, "BEEF-vdW against rev-vdW-DF2": {"on_each_member's_sign": {"agree": 6, "disagree": 0}, "on_each_pair's_order": {"agree": 9, "disagree": 0, "too_close_to_tell": 6}, "mean_difference": 0.0467, "mean_absolute_difference_as_percent_of_the_mean_size": 2.9, "mean_absolute_difference_in_changes_between_members_as_percent_of_their_mean_size": 6.1}}}]}